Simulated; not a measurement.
{"reaction": "Pt(CH3)2(CO)2 + N2H4 → Pt(NH2NH)(CH3)(CO)2 + CH4", "what": "Protolysis in the gas: the NH2NH of N2H4 takes the place of CH3 on Pt, and that leaves with its H.", "about": "One reaction of two uncharged molecules in the gas. The first is a precursor for atomic layer or chemical vapour deposition, a fragment of one or the product of its earlier exchanges, and the other a co-reactant, etchant, by-product or radical that it may meet. Such reactions run where doses overlap, and are only analogues of those on a surface. The reaction was listed by rule, so the same pair may react faster in another way, and its molecules may never have been made. Each is taken as a monomer, though some, such as BH3 and many of Al's, dimerise. Formulas show which atoms are joined, and no multiple bonds.", "method": {"program": "PySCF 2.15.1, in Gaussian basis sets with density fitting. Elements beyond Kr have scalar-relativistic core potentials, and lighter ones no relativity.", "search": "The learned potential OrbMol-v2 searched each molecule's shapes, conformers and spins. It sought the path from random guesses with the bonds half made, and by drawing the free molecules together, and followed each saddle down on both sides. Isomers of one complex are taken to interconvert freely.", "structures": "The lowest few forms of each molecule and the lowest path's saddles were relaxed in ωB97X-D3(BJ), in def2-TZVP with def2-SVP on C and H. So were that path's intermediates, and the reactants' complex and the deepest one where the potential binds them by over 34 kJ/mol, in one whole spin. That functional also gave the harmonic vibrations (by finite differences), the dipoles, the Mayer bond orders and the Hirshfeld charges, whose free atoms are spherical, spin-restricted Hartree–Fock ones.", "energies": "Single points on those structures in def2-TZVPD, with no counterpoise correction. ωB97M-V is the main method, and each molecule has the spin that is lowest in it. Open shells are unrestricted, and so is a singlet saddle, pair's complex or molecule with a partly filled d shell, where ωB97X-D3(BJ) finds that lower. Those states were tested for stability only in that functional, from which the others start. The d⁰ molecules of Cr, Ru and Os were tested too, unless a doubt says otherwise, but are taken as open shells only where all four functionals prefer that by 8 kJ/mol or more, since exact exchange favours it. Other singlet molecules are restricted and untested. r²SCAN has no exact exchange, and usually puts barriers too low. Spin–orbit coupling is left out, but for the levels of free O, OH and halogen atoms, which are from separate first-order PBE0 runs in our DFT code.", "CCSD(T)": "On restricted Hartree–Fock orbitals with a frozen core, in def2-TZVPP, plus MP2's change on going to def2-QZVPP. It isn't extrapolated to a complete basis. Transition metals' outer s and p shells, and the d shells of Ga to Br and In to I, are correlated in these valence bases with no counterpoise correction, which overbinds their saddles and complexes (by up to 26 kJ/mol, or 39%, in a few tests in MP2).", "thermal_terms": "Ideal gases at 1 bar, of rigid rotors with unscaled harmonic vibrations, each in one conformer. The entropy of modes under about 100 cm⁻¹ is damped by Grimme's formula. All the methods share these terms.", "rates": "Transition-state theory from the free reactants over each saddle, with Eckart's tunnelling. That is in series with their meeting, as hard spheres 5 Å across, and with the products' parting, by detailed balance with such a meeting (or for a single product, with its falling apart at kT/h). They're forward rates, in the limit of high pressure, with any complex in a steady state. An error of 10 kJ/mol changes one eightfold at 300 °C. The shared entropies' error can be tenfold too, and isn't in the spread."}, "known_errors": ["Against measurements on small molecules, ωB97M-V missed three of our five marks. Its reaction enthalpies are off by 7 kJ/mol on average (8%) in 27 cases with no transition metal, which passed, and by 20 (24%) in 14 with one, which missed. Its 16 rates of abstraction are off threefold on average, which passed. Its 12 other rates are off twentyfold, and their changes between like cases by 106%, which missed. The worst are its only two of transition metals: Ti(NMe2)4 with NH3 is ten million times too slow, for no known reason, and Fe(CO)4 with H2, which changes spin, 20,000 times too fast. Its 20 activation energies are off by 7 kJ/mol (42%), which missed. In that order CCSD(T), which lacks that Ti case, is off by 6%, 16%, elevenfold, eightfold and 21%. Four more cases have no calculated rate. Nearly all the rates are of silanes and germanes, and none is of Mo, W, Ru, Rh or Ir, nor of an exchange between centres, a silylation, an addition to an oxo or a transfer of O.", "In 47 random cases with a rate, most of them small, a separate search from other random starts gave one over ten times higher in 1 (2%), by 300,000 times, and over ten times lower in 2.", "DFT refines only the potential's lowest saddle for a stage, unless that fails. "], "molecules": {"Pt(CH3)2(CO)2": {"spin": "singlet", "reacting_bonds": ["Pt–C 2.09 Å, order 0.88"], "charges_e": ["Pt +0.27"], "dipole_D": 1.46, "symmetry_number": 2}, "N2H4": {"spin": "singlet", "reacting_bonds": ["H–N 1.02 Å, order 0.99"], "dipole_D": 2.04, "symmetry_number": 2}, "Pt(NH2NH)(CH3)(CO)2": {"spin": "singlet", "reacting_bonds": ["Pt–N 1.97 Å, order 0.84; summed over that group's 2 donor atoms, 0.86"], "charges_e": ["Pt +0.30"], "dipole_D": 1.12, "symmetry_number": 1}, "CH4": {"spin": "singlet", "reacting_bonds": ["H–C 1.10 Å, order 1.00"], "dipole_D": 0.0, "symmetry_number": 12}}, "reaction_enthalpy_at_298_K_kJ_mol": {"ωB97M-V": -21.1, "PW6B95-D3(BJ)": -26.5, "PBE0-D3(BJ)": -24.4, "r²SCAN-D4": -36.0, "CCSD(T)": -25.3, "range": "14.9 kJ/mol, 56% of their mean size", "signs": "agree"}, "of_which_zero_point_kJ_mol": -4.3, "reaction_entropy_at_298_K_J_mol_K": -27.2, "ωB97M-V_reaction_free_energy_at_1_bar_kJ_mol": {"100 °C": -10.9, "200 °C": -8.2, "300 °C": -5.5, "400 °C": -2.8}, "paths": [{"whole_spin": "singlet", "tries": 286, "path": "The lowest found. A lower one may exist.", "stages": [{"imaginary_mode_cm-1": "1559i", "enthalpy_over_the_free_reactants_at_298_K_kJ_mol": {"ωB97M-V": 176.7, "PW6B95-D3(BJ)": 175.4, "PBE0-D3(BJ)": 161.4, "r²SCAN-D4": 147.7, "CCSD(T)": 172.7, "range": "29.0 kJ/mol, 17% of their mean size", "signs": "agree"}, "of_which_zero_point_kJ_mol": -11.4, "entropy_at_298_K_J_mol_K": -165.4, "parting": ["Pt–C 2.60 Å, order 0.40", "H–N 1.22 Å, order 0.45"], "forming": ["Pt–N 2.15 Å, order 0.42; summed over that group's 2 donor atoms, 0.45", "H–C 1.52 Å, order 0.48"], "charge_on_the_first_reactants_atoms_e": -0.01, "structure_Å": "Pt 0.00 0.00 0.00; C 1.52 0.66 -1.24; H 2.47 0.17 -0.96; H 1.69 1.75 -1.24; H 1.25 0.36 -2.27; C -1.60 -0.34 -2.02; H -1.26 -0.33 -3.07; H -1.86 0.71 -1.78; H -2.54 -0.92 -1.97; C -1.46 -0.78 1.10; O -2.33 -1.21 1.69; C 0.29 1.54 1.00; O 0.49 2.48 1.61; N -0.11 -3.04 -0.17; H -0.16 -3.86 -0.76; H 0.57 -3.23 0.57; N 0.31 -1.92 -0.93; H -0.58 -1.35 -1.55; H 1.21 -2.04 -1.38"}]}], "rates": {"°C": [100, 200, 300, 400], "log10_rate_constant_cm3_per_molecule_and_s": {"ωB97M-V": [-38.8, -33.9, -30.5, -28.0], "PW6B95-D3(BJ)": [-38.6, -33.7, -30.4, -27.9], "PBE0-D3(BJ)": [-36.7, -32.2, -29.1, -26.9], "r²SCAN-D4": [-34.8, -30.7, -27.9, -25.8], "CCSD(T)": [-38.3, -33.4, -30.1, -27.7], "range": [4.0, 3.2, 2.6, 2.2]}, "ωB97M-V_log10_chance_per_collision": [-29.4, -24.5, -21.2, -18.8], "ωB97M-V_limited_at_300_°C_by": "a saddle", "ωB97M-V_tunnelling_factor_at_the_highest_saddle": [9.5, 3.2, 2.1, 1.7]}, "run_times": ["search over shapes, conformers and spins, with the learned potential OrbMol-v2, 4 runs (5 to 14 atoms): 9 to 75 s each on 4 vCPUs (AMD EPYC, Intel Xeon).", "ωB97X-D3(BJ) relaxations and vibrations, and single points in four functionals, in PySCF, 2 runs (13 to 14 atoms): 477 to 786 s each on 8 vCPUs (AMD EPYC).", "ωB97X-D3(BJ) relaxations and vibrations, and single points in four functionals, in PySCF, 2 runs (5 to 6 atoms): 15 to 35 s each on 4 vCPUs (AMD EPYC).", "search for a reaction's path, with the learned potential OrbMol-v2, 3 runs (19 atoms): 878 to 1,384 s each on 16 vCPUs (AMD EPYC).", "ωB97X-D3(BJ) saddle search and vibrations, and single points in four functionals, in PySCF (19 atoms): 1,773 s on 8 vCPUs (Intel Xeon).", "CCSD(T) in a triple-zeta basis, and MP2 in that and a quadruple-zeta one, in PySCF, 2 runs (14 to 19 atoms): 2,105 to 7,146 s each on 32 vCPUs (AMD EPYC, Intel Xeon).", "CCSD(T) in a triple-zeta basis, and MP2 in that and a quadruple-zeta one, in PySCF (13 atoms): 2,012 s on 16 vCPUs (Intel Xeon).", "CCSD(T) in a triple-zeta basis, and MP2 in that and a quadruple-zeta one, in PySCF, 2 runs (5 to 6 atoms): 7 to 22 s each on 4 vCPUs (AMD EPYC)."]}